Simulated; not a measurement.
{"formula": "FrIn(SO4)2", "space_group": "C2/m", "property": "orbital make-up of the electronic states", "method": {"name": "r²SCAN, with Löwdin's projections of the states", "program": "our DFT code", "known_error": "In our tests on 61 crystals, our DFT code and VASP agreed within 0.05 eV on a centre and 1 point on a share nine times in ten, but another choice of orbitals often changes a share by 10 to 60% of itself, and typically moves a centre by 0.1 eV, or by 0.3 for an early metal's d and 0.7 for a metal's p."}, "notes": ["Our DFT code projects the states on free atoms' orbitals, made orthogonal by Löwdin's method, and our own script averages over energy, so counts and shares are approximate.", "A shell's centre is the mean energy of the middle 80% of its filled states, over all its element's atoms, and its marks are the means around their 10% and 90% points. Its count includes its share of the bonds, so a formally empty shell has one too.", "What a shell has below the lowest energy that is counted, as in the 2s bands of N, O and F, is left out, so its count can be short.", "Energies are from the valence-band top, and states are counted down to −12 eV, or −17 for In 5s. A shell may have gaps between its marks, so its centre is a mean and needn't be a level. Weight in a distant band can pull a mark far out, and the centre too.", "The shares of the highest filled and the lowest empty state are means over any states that are degenerate with them. Those within 0.3 eV can differ, since a flatter band nearby can outweigh that state.", "The rest of the states lies in shells that aren't named, such as most elements' outer s, or in no orbital, as between the atoms. At the lowest empty state it is so large that the named shells are a poor description. Most metals' empty p shells aren't projected on, so their neighbours' counts and shares take in part of that weight.", "These states are calculated without spin–orbit coupling, which would split In 5p.", "The remaining notes are on the crystal's structure and ground state.", "Nearly all the compounds of Fr from which the hull is built are copies of like elements' compounds, so a missing competing phase is likelier than usual.", "The gap in r²SCAN is typically 20 to 30% too narrow, by our tests."], "values": {"filled_shells": {"In 5s": {"electrons_per_atom": 0.5, "centre_eV": -7.22, "lower_mark_eV": -9.9, "upper_mark_eV": -2.6}, "In 5p": {"electrons_per_atom": 0.8, "centre_eV": -5.9, "lower_mark_eV": -9.2, "upper_mark_eV": -2.3}, "S 3p": {"electrons_per_atom": 1.2, "centre_eV": -5.96, "lower_mark_eV": -7.2, "upper_mark_eV": -3.4}, "O 2p": {"electrons_per_atom": 4.9, "centre_eV": -2.69, "lower_mark_eV": -6.8, "upper_mark_eV": -0.3}}, "shares_within_0.3_eV_of_the_valence_band_top_percent": {"O 2p": 98, "the rest": 1}, "shares_within_0.3_eV_of_the_conduction_band_bottom_percent": {"In 5s": 47, "O 2p": 13, "S 3p": 2, "the rest": 37}, "shares_of_the_highest_filled_state_percent": {"O 2p": 99, "the rest": 1}, "shares_of_the_lowest_empty_state_percent": {"In 5s": 43, "O 2p": 10, "S 3p": 2, "the rest": 45}}, "structure": {"cell": {"a": 8.398, "b": 5.366, "c": 8.968, "beta": 96.87}, "sites": [["Fr", "2a", 0, 0, 0], ["In", "2c", 0, 0, 0.5], ["S", "4i", 0.3802, 0, 0.6836], ["O", "4i", 0.2537, 0, 0.5536], ["O", "4i", 0.3191, 0, 0.828], ["O", "8j", 0.0168, 0.2751, 0.3283]], "relaxed_in": "r²SCAN", "starting_structure": "a guess, made by putting other elements into another crystal's structure, with its cell estimated from like compounds, by learned potentials and a fit to DFT's volumes"}, "ground_state": {"method": "r²SCAN", "program": "our DFT code", "energy_above_hull_meV_per_atom": 0, "magnetic_order": "none"}, "run_times": {"this_property": ["Our DFT code, r²SCAN single point with density of states (12 atoms, 108 k-points, 1,008-point k-mesh for the density of states): 45 s on 16 vCPUs (Intel Xeon)."]}}